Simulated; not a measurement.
{"series": "Selective deposition: AlCl₃ [aluminium trichloride] on a layer of each inhibitor on bare Ru(0001)", "what_changes": "the inhibitor", "about": "These values are gathered from the members' own records, and the series may have further members that aren't given here. A pair of members is compared in the methods that have both. The methods disagree on it if two put it in opposite orders, each by more than any stated margin, and it's otherwise too close to tell if one is within that margin. Signs are counted likewise. A percentage is null where the mean size is within the margin. Agreement between methods doesn't show that they're right.", "quantities": [{"quantity": "the whole precursor's adsorption energy on the full layer, in eV", "methods_and_checks": ["Plane-wave PAW DFT on slabs in the DFT code. Learned potentials proposed the structures, r²SCAN+rVV10 converged them, and any other method is a single point on those. Energies have no zero-point terms. Each member has the fastest of its searched reactions, by transition-state theory at 250 °C and 10 Pa, so the sort can change along the series. A product can fall back until its by-product leaves, or until a further step uses it up, which is assumed to take a second. An H atom that splits off an arriving molecule on a metal is assumed not to return. The layer is one packing in a small periodic cell, on an ideal slab, and a missing molecule repeats in every cell. A real layer has a range of gaps, and boundaries and dirt, and can spread aside to make room. A co-reactant can also change it, as by hydrolysing a silane's remaining ligands. So these numbers don't say whether a real film grows. No barrier in a layer has been checked against a measurement. Forty cases on layers were searched again, from another seed and with twice the effort. In r²SCAN+rVV10, 76 bound states moved by 0.06 eV on average (5% of the binding), and three were lower by 0.2 to 0.9 eV. 126 reactions' tops moved by 0.15 eV (13% of their mean distance from the gas's level): 12 were lower by 0.2 to 1.3 eV, and 14 higher by 0.2 to 1.0. So the fastest rate at 250 °C moved over a hundredfold on 17 of 75 faces. Both searches share their potentials and their rules for sites, and can miss the same path. These are calculated steps on ideal slabs, and no forecast of whether or where a film grows, even where the methods agree. A rule that we built on such steps called 22 of 50 published cases of selective deposition rightly (44%), where always saying “no selectivity” gets 25."], "members": [{"member": "BuSH [butanethiol]", "r²SCAN+rVV10": -0.51, "rev-vdW-DF2": -0.39, "optB88-vdW": -0.53}, {"member": "SiMe₃(NMe₂) [(dimethylamino)trimethylsilane]", "r²SCAN+rVV10": -1.46, "rev-vdW-DF2": -1.29, "optB88-vdW": -1.48}, {"member": "aniline", "r²SCAN+rVV10": -2.71, "rev-vdW-DF2": -2.47, "optB88-vdW": -2.46}], "agreement": {"margin": 0.1, "all methods": {"on_each_member's_sign": {"agree": 3, "disagree": 0}, "on_each_pair's_order": {"agree": 3, "disagree": 0}}, "rev-vdW-DF2 against r²SCAN+rVV10": {"on_each_member's_sign": {"agree": 3, "disagree": 0}, "on_each_pair's_order": {"agree": 3, "disagree": 0}, "mean_difference": 0.177, "mean_absolute_difference_as_percent_of_the_mean_size": 11.3, "mean_absolute_difference_in_changes_between_members_as_percent_of_their_mean_size": 5.5}, "optB88-vdW against r²SCAN+rVV10": {"on_each_member's_sign": {"agree": 3, "disagree": 0}, "on_each_pair's_order": {"agree": 3, "disagree": 0}, "mean_difference": 0.07, "mean_absolute_difference_as_percent_of_the_mean_size": 6.2, "mean_absolute_difference_in_changes_between_members_as_percent_of_their_mean_size": 12.3}}}, {"quantity": "the energy of the fastest reaction's top on the full layer, from the reactants, in eV", "methods_and_checks": ["Plane-wave PAW DFT on slabs in the DFT code. Learned potentials proposed the structures, r²SCAN+rVV10 converged them, and any other method is a single point on those. Energies have no zero-point terms. Each member has the fastest of its searched reactions, by transition-state theory at 250 °C and 10 Pa, so the sort can change along the series. A product can fall back until its by-product leaves, or until a further step uses it up, which is assumed to take a second. An H atom that splits off an arriving molecule on a metal is assumed not to return. The layer is one packing in a small periodic cell, on an ideal slab, and a missing molecule repeats in every cell. A real layer has a range of gaps, and boundaries and dirt, and can spread aside to make room. A co-reactant can also change it, as by hydrolysing a silane's remaining ligands. So these numbers don't say whether a real film grows. No barrier in a layer has been checked against a measurement. Forty cases on layers were searched again, from another seed and with twice the effort. In r²SCAN+rVV10, 76 bound states moved by 0.06 eV on average (5% of the binding), and three were lower by 0.2 to 0.9 eV. 126 reactions' tops moved by 0.15 eV (13% of their mean distance from the gas's level): 12 were lower by 0.2 to 1.3 eV, and 14 higher by 0.2 to 1.0. So the fastest rate at 250 °C moved over a hundredfold on 17 of 75 faces. Both searches share their potentials and their rules for sites, and can miss the same path. These are calculated steps on ideal slabs, and no forecast of whether or where a film grows, even where the methods agree. A rule that we built on such steps called 22 of 50 published cases of selective deposition rightly (44%), where always saying “no selectivity” gets 25."], "members": [{"member": "BuSH [butanethiol]", "note": "[C₄H₉S]* + AlCl₃ → Cl* + [C₄H₉S]AlCl₂, where the inhibitor's group is in square brackets. Its top is a constrained structure, and no saddle.", "r²SCAN+rVV10": 1.37, "rev-vdW-DF2": 1.75, "optB88-vdW": 1.63}, {"member": "SiMe₃(NMe₂) [(dimethylamino)trimethylsilane]", "note": "AlCl₃ → AlCl₂* + Cl*. Its top is a constrained structure, and no saddle. Somewhere on its path inhibitors have moved across the face, with no barrier calculated for that.", "rev-vdW-DF2": 0.35, "optB88-vdW": 0.02}, {"member": "aniline", "note": "AlCl₃ → AlCl₂* + Cl*.", "r²SCAN+rVV10": -2.56, "rev-vdW-DF2": -2.35, "optB88-vdW": -2.3}]}, {"quantity": "the whole precursor's adsorption energy on the layer with one molecule missing, in eV", "methods_and_checks": ["Plane-wave PAW DFT on slabs in the DFT code. Learned potentials proposed the structures, r²SCAN+rVV10 converged them, and any other method is a single point on those. Energies have no zero-point terms. Each member has the fastest of its searched reactions, by transition-state theory at 250 °C and 10 Pa, so the sort can change along the series. A product can fall back until its by-product leaves, or until a further step uses it up, which is assumed to take a second. An H atom that splits off an arriving molecule on a metal is assumed not to return. The layer is one packing in a small periodic cell, on an ideal slab, and a missing molecule repeats in every cell. A real layer has a range of gaps, and boundaries and dirt, and can spread aside to make room. A co-reactant can also change it, as by hydrolysing a silane's remaining ligands. So these numbers don't say whether a real film grows. No barrier in a layer has been checked against a measurement. Forty cases on layers were searched again, from another seed and with twice the effort. In r²SCAN+rVV10, 76 bound states moved by 0.06 eV on average (5% of the binding), and three were lower by 0.2 to 0.9 eV. 126 reactions' tops moved by 0.15 eV (13% of their mean distance from the gas's level): 12 were lower by 0.2 to 1.3 eV, and 14 higher by 0.2 to 1.0. So the fastest rate at 250 °C moved over a hundredfold on 17 of 75 faces. Both searches share their potentials and their rules for sites, and can miss the same path. These are calculated steps on ideal slabs, and no forecast of whether or where a film grows, even where the methods agree. A rule that we built on such steps called 22 of 50 published cases of selective deposition rightly (44%), where always saying “no selectivity” gets 25."], "members": [{"member": "BuSH [butanethiol]", "r²SCAN+rVV10": -2.21, "rev-vdW-DF2": -2.02, "optB88-vdW": -2.13}, {"member": "SiMe₃(NMe₂) [(dimethylamino)trimethylsilane]", "r²SCAN+rVV10": -2.95, "rev-vdW-DF2": -2.6, "optB88-vdW": -2.62}, {"member": "aniline", "r²SCAN+rVV10": -2.82, "rev-vdW-DF2": -2.47, "optB88-vdW": -2.48}], "agreement": {"margin": 0.1, "all methods": {"on_each_member's_sign": {"agree": 3, "disagree": 0}, "on_each_pair's_order": {"agree": 3, "disagree": 0}}, "rev-vdW-DF2 against r²SCAN+rVV10": {"on_each_member's_sign": {"agree": 3, "disagree": 0}, "on_each_pair's_order": {"agree": 3, "disagree": 0}, "mean_difference": 0.297, "mean_absolute_difference_as_percent_of_the_mean_size": 11.2, "mean_absolute_difference_in_changes_between_members_as_percent_of_their_mean_size": 21.6}, "optB88-vdW against r²SCAN+rVV10": {"on_each_member's_sign": {"agree": 3, "disagree": 0}, "on_each_pair's_order": {"agree": 3, "disagree": 0}, "mean_difference": 0.25, "mean_absolute_difference_as_percent_of_the_mean_size": 9.4, "mean_absolute_difference_in_changes_between_members_as_percent_of_their_mean_size": 35.1}}}]}